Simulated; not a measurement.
{"material": "Pm-3m MgAg(111) on R-3m NaYS₂(0001)", "family": "metals on semiconductors and insulators", "design": {"substrate": "NaYS2", "film": "MgAg", "fit": 1}, "method": "One abrupt interface between two stoichiometric slabs in vacuum, at 0 K, with the film strained to the substrate. Indices are on the axes of each space group's standard setting. Each crystal was relaxed beforehand in r²SCAN+rVV10 in VASP. The learned potential PET-MAD ranked its faces and endings, and with D3 chose the arrangement, and but for magnetic metals and some other magnets set the film's thinning and inner displacements and each slab's far face, which DFT holds as they are. r²SCAN+rVV10 in our DFT code (PAW, 480 eV, dipole correction) relaxed up to 6 Å on each side of the interface, and the same atoms of each slab alone, for up to three pairs of endings. The values are those of the pair with the highest work of separation less the cost of its two cuts, which is the potential's less what the bare slabs gain in DFT. Band edges are those of the unstrained bulk crystals in HSE06, plus any spin–orbit shift from r²SCAN in VASP, lined up by the atoms' potentials in each slab's middle, and followed to the interface along any field there.", "check_against_measurements": {"summary": "The barriers were compared with published measurements on 249 pairs, whatever face was measured and with a pair's two barriers related by its measured gap, and were 0.45 eV off for electrons and 0.53 for holes (root mean square), with the largest misses on wide gaps. Their differences between two substrates under one metal beat predicting none, though for electrons only narrowly without the gaps of over 5 eV, but those between two metals on one substrate didn't: they were 0.44 eV off against 0.38, though 70% of those measured at 0.2 eV or more had the right sign. The works were compared with those of 62 pairs, mostly from liquid drops on ceramics or glass and then raised by 28% (the median by which the solid metals' calculated surface energies exceed their liquids' measured surface tensions), and were 0.76 J/m² too high on average, most of all on nitrides, SiC and diamond, and their differences were worse than predicting none (1.04 against 0.54 J/m²). The dipole is unchecked. Where two metals' barriers were calculated to differ by 0.65 eV or more, the measured difference was typically a third of that, so a ranking of metals is the calculation's, and may not hold in real contacts. The 25 electron barriers that were calculated at 0.6 eV or less, with 1.5 eV or more for holes, were 0.5 eV too low on average. About a fifth of the library was added after this comparison: most of its magnets, ordered alloys and semimetals, every crystal of over 24 atoms, and those with Pr, Nd or a noble gas. Eleven electron barriers with those metals, seven of them Cr's, were then 0.77 eV off, or 0.43 without Cr on BN, which was 2.2 eV too low. Three more were stopped unfinished.", "properties": {"electron barrier": {"bar": "missed, with an error in a change of substrate of 0.63 eV, against a bar of 0.40 and 1.31 for predicting no change", "least_change_taken_as_resolved": "0.65 eV"}, "hole barrier": {"bar": "missed, with an error in a change of substrate of 0.80 eV, against a bar of 0.40 and 1.71 for predicting no change", "least_change_taken_as_resolved": "0.8 eV"}}, "failed": {"a barrier's change between two metals on one substrate": "an error of 0.44 eV, against a bar of 0.40 and 0.38 for predicting no change", "work of separation": "an error in a change of 1.04 J/m², against a bar of 0.45 and 0.54 for predicting no change"}}, "known_limit": "Against measurements of liquid metals on crystals with a gap, this method's works of separation did worse than predicting no change. They are those of ideal, clean faces, and can be many times the measured ones, above all on diamond, SiC and nitrides. Our DFT code often warns that a k-mesh, which is shifted off Γ, lacks the crystal's symmetry. For 107 bulk crystals with that warning, the HSE06 gaps were within 0.1 eV of VASP's. Its effect on the slabs is untested.", "warnings": ["Nothing tests how far the two crystals would react in time, or whether this interface could be grown. Other faces, endings or oxygen contents can give very different values."], "caution": "Some of these results are doubtful; see the notes after them.", "substrate": {"formula": "NaYS2", "space_group": "R-3m", "lattice_lengths_A": [3.959, 3.959, 19.667], "face": "(0001)", "cells_in_the_ending": 2, "outer_planes_before_relaxing": "Na, S₂ at 1.8 Å", "on_the_relaxed_bare_face": "each element's outermost atom lies at a depth of 0.0 Å for Na, 1.3 Å for S and 2.9 Å for Y", "hse06_gap_eV": 3.18, "r2scan_rvv10_gap_without_spin_orbit_coupling_eV": 2.63, "spin_orbit_coupling_included": true, "bare_ionisation_energy_eV": 3.84, "bare_electron_affinity_eV": 0.65}, "film": {"formula": "MgAg", "space_group": "Pm-3m", "lattice_lengths_A": [3.286, 3.286, 3.286], "face": "(111)", "cells_in_the_ending": 1, "outer_planes_before_relaxing": "Ag, Mg at 0.9 Å, Ag at 1.9 Å, Mg at 2.8 Å", "on_the_relaxed_bare_face": "each element's outermost atom lies at a depth of 0.0 Å for Ag and 0.6 Å for Mg", "note": "The lattice lengths are the unstrained crystal's, and the bare levels the strained film's.", "bare_work_function_eV": 3.9}, "fit": "3 cells of MgAg(111) on 4 of NaYS₂(0001), with [11-2] along [1-210], in 54.3 Å² and 90 atoms; the film is strained by −1.6% and −1.6% in the plane and +1.0% along its normal", "values": {"electron_barrier_eV": 0.65, "hole_barrier_eV": 2.53, "work_of_separation_J_per_m2": 0.76, "shortest_distance_across_A": 2.58, "interface_dipole_eV": 2.6}, "standard_errors": {}, "definitions": {"electron_barrier_eV": "The substrate's conduction edge less the Fermi level.", "hole_barrier_eV": "The Fermi level less the substrate's valence edge.", "work_of_separation_J_per_m2": "The energy to part the interface into two relaxed slabs, with the film still strained.", "shortest_distance_across_A": "The shortest distance between an atom of the substrate and one of the film.", "interface_dipole_eV": "How far joining raises the film's levels against the substrate's, from where a common vacuum level puts them."}, "search": ["the learned potential PET-MAD, with D3's dispersion, relaxed 32 placings of 2 pairs of endings, and has a work of separation of 0.93 J/m² for this one", "NaYS₂(0001) is made neutral by a partly filled outer plane, and ends, before relaxing and in 2 cells of its face, in Na, S₂ at 1.8 Å", "MgAg ends, before relaxing and in one cell of its face, in Ag, Mg at 0.9 Å, Ag at 1.9 Å, Mg at 2.8 Å"], "other_endings": ["in the same DFT with MgAg ending in Mg, Ag at 0.9 Å, Mg at 1.9 Å, Ag at 2.8 Å, which ranks 0.07 J/m² behind: electron barrier 0.22 eV, hole barrier 2.97 eV, dipole +2.51 eV and work of separation 0.67 J/m², with a bare work function of 3.39 eV for MgAg and Mg–S nearest across (its joined cell's furthest atom, of Mg, moved 3.68 Å; less sure, for charge in r²SCAN's own bands, a rearranged joined cell and the start of a reaction or of mixing)"], "bonding": "shortest distance across 2.58 Å (Ag–S, the film's atom first); contacts within 1.17 times their covalent radii and 0.7 Å of both atoms' shortest: Ag–S 1.8 per nm² at 2.58 Å, Mg–S 1.8 per nm² at 2.68 Å, Ag–Na 11.1 per nm² at 3.01–3.51 Å, Mg–Na 9.2 per nm² at 3.08–3.48 Å", "structure": {"cell_A": [[-7.917, 0.0, 0.0], [3.959, -6.857, 0.0], [0.0, 0.0, 46.08]], "symbols": "Na S S Y Y S S Na Na S S Y Y S S Na Na S S Y Y S S Na Na S S Y Y S S Na Na S S Y Y S S Na Na S S Y Y S S Na Mg Ag Mg Ag Mg Ag Mg Ag Mg Ag Mg Ag Mg Ag Mg Ag Mg Ag Mg Ag Mg Ag Mg Ag Mg Ag Mg Ag Mg Ag Mg Ag Mg Ag Mg Ag Mg Ag Mg Ag Mg Ag", "substrate_atoms": 48, "positions_from_the_learned_potential_A": [[-2.01, -3.45, 6.74], [-3.95, -4.56, 8.15], [-0.02, -4.58, 8.09], [0.02, -2.28, 9.6], [-2.0, -5.73, 9.67], [-1.96, -3.41, 11.14], [1.96, -3.44, 11.14], [-0.0, -4.57, 12.92], [-3.96, -4.57, 12.92], [-1.98, -5.71, 14.68], [-0.0, -2.29, 14.68], [1.98, -3.43, 16.2], [-1.98, -3.43, 16.2], [-0.0, -4.57, 17.71], [-3.96, -4.57, 17.71], [-0.0, -2.29, 19.48], [-1.98, -5.71, 19.48], [-1.96, -3.42, 21.28], [1.98, -3.44, 21.27], [-3.95, -4.57, 22.75], [0.01, -4.57, 22.78], [-0.04, -2.31, 24.28], [-1.99, -5.74, 24.29], [-2.14, -3.53, 25.8], [-3.99, -0.02, 6.74], [-5.93, -1.14, 8.15], [-2.0, -1.15, 8.09], [2.0, -5.71, 9.6], [-3.98, -2.3, 9.67], [0.02, -6.84, 11.14], [-0.02, -0.01, 11.14], [-1.98, -1.14, 12.92], [-5.94, -1.14, 12.92], [-3.96, -2.29, 14.68], [1.98, -5.71, 14.68], [3.96, -6.86, 16.2], [-0.0, -6.86, 16.2], [-1.98, -1.14, 17.71], [-5.94, -1.14, 17.71], [1.98, -5.71, 19.48], [-3.96, -2.29, 19.48], [-0.0, -6.85, 21.3], [3.96, -6.85, 21.27], [-5.96, -1.16, 22.79], [-1.98, -1.14, 22.77], [2.05, -5.68, 24.36], [-3.98, -2.28, 24.29], [0.07, -6.81, 25.77], [2.01, -3.82, 39.34], [3.33, -6.11, 38.34], [0.69, -6.11, 37.49], [2.01, -3.82, 36.5], [3.33, -6.11, 35.54], [0.69, -6.11, 34.61], [2.01, -3.82, 33.67], [3.33, -6.11, 32.71], [0.7, -6.07, 31.72], [1.99, -3.8, 30.62], [3.33, -6.11, 29.87], [0.73, -6.04, 28.83], [2.79, -5.26, 26.83], [0.35, -0.97, 26.43], [-1.95, -6.11, 39.34], [-4.58, -1.54, 38.34], [0.69, -1.54, 37.49], [-1.95, -6.11, 36.5], [-4.59, -1.54, 35.54], [0.69, -1.54, 34.61], [-1.95, -6.11, 33.67], [-4.59, -1.54, 32.71], [0.71, -1.56, 31.81], [-1.97, -6.13, 30.83], [-4.5, -1.48, 29.87], [0.75, -1.55, 29.1], [-2.0, -6.11, 27.99], [-5.05, -2.27, 27.28], [-1.95, -1.53, 39.34], [-0.63, -3.82, 38.34], [-3.27, -3.82, 37.49], [-1.95, -1.54, 36.5], [-0.63, -3.82, 35.54], [-3.27, -3.82, 34.61], [-1.95, -1.54, 33.67], [-0.63, -3.82, 32.71], [-3.3, -3.82, 31.71], [-1.92, -1.52, 30.89], [-0.74, -3.85, 29.88], [-3.36, -3.86, 28.79], [-1.92, -1.49, 28.12], [0.41, -3.74, 27.39]], "relaxed_positions_A": [[-2.01, -3.45, 6.74], [-3.95, -4.56, 8.15], [-0.02, -4.58, 8.09], [0.02, -2.28, 9.6], [-2.0, -5.73, 9.67], [-1.96, -3.41, 11.14], [1.96, -3.44, 11.14], [0.0, -4.57, 12.92], [-3.96, -4.57, 12.92], [-1.98, -5.71, 14.68], [0.0, -2.29, 14.68], [1.98, -3.43, 16.2], [-1.98, -3.43, 16.2], [0.0, -4.57, 17.71], [-3.96, -4.57, 17.71], [0.0, -2.29, 19.48], [-1.98, -5.71, 19.48], [-1.96, -3.41, 21.23], [1.99, -3.42, 21.23], [-3.94, -4.55, 22.73], [0.02, -4.55, 22.75], [-0.03, -2.27, 24.22], [-1.97, -5.71, 24.23], [-2.14, -3.53, 25.79], [-3.99, -0.02, 6.74], [-5.93, -1.14, 8.15], [-2.0, -1.15, 8.09], [2.0, -5.71, 9.6], [-3.98, -2.3, 9.67], [0.02, -6.84, 11.14], [-0.02, -0.01, 11.14], [-1.98, -1.14, 12.92], [-5.94, -1.14, 12.92], [-3.96, -2.29, 14.68], [1.98, -5.71, 14.68], [3.96, -6.86, 16.2], [0.0, -6.86, 16.2], [-1.98, -1.14, 17.71], [-5.94, -1.14, 17.71], [1.98, -5.71, 19.48], [-3.96, -2.29, 19.48], [0.01, -6.83, 21.24], [3.96, -6.83, 21.22], [-5.95, -1.14, 22.75], [-1.97, -1.12, 22.73], [2.05, -5.67, 24.31], [-3.97, -2.26, 24.23], [0.05, -6.82, 25.77], [2.0, -3.81, 39.47], [3.33, -6.1, 38.47], [0.68, -6.1, 37.62], [2.0, -3.82, 36.63], [3.33, -6.1, 35.66], [0.68, -6.1, 34.74], [2.0, -3.82, 33.8], [3.32, -6.1, 32.84], [0.68, -6.08, 31.79], [1.98, -3.81, 30.76], [3.29, -6.14, 29.91], [0.71, -6.09, 28.84], [2.79, -5.29, 26.86], [0.37, -1.09, 26.48], [-1.95, -6.1, 39.47], [-4.59, -1.53, 38.47], [0.68, -1.53, 37.62], [-1.95, -6.1, 36.63], [-4.59, -1.53, 35.66], [0.68, -1.53, 34.74], [-1.95, -6.1, 33.8], [-4.59, -1.53, 32.84], [0.71, -1.56, 31.89], [-1.99, -6.14, 30.91], [-4.51, -1.51, 29.94], [0.73, -1.6, 29.16], [-2.02, -6.15, 28.04], [-5.04, -2.27, 27.32], [-1.95, -1.53, 39.47], [-0.63, -3.81, 38.47], [-3.27, -3.82, 37.62], [-1.95, -1.53, 36.63], [-0.63, -3.82, 35.66], [-3.27, -3.82, 34.74], [-1.95, -1.53, 33.8], [-0.63, -3.82, 32.84], [-3.31, -3.82, 31.77], [-1.9, -1.53, 30.97], [-0.77, -3.88, 29.92], [-3.42, -3.91, 28.81], [-1.95, -1.56, 28.16], [0.39, -3.78, 27.44]], "largest_force_eV_per_A": 0.027}, "notes_on_the_results": {"warnings": ["NaYS₂'s bare levels, and so the dipole, are those of its partly filled plane, and may be far from a real surface's. So may the line-up, where the crystals hardly bond.", "The joined cell has rearranged, moving an atom of Ag in MgAg by 2.2 Å, and another search could end elsewhere."]}, "run_times": ["structure search with the learned potential PET-MAD and D3 (90 atoms): 108 s on 16 vCPUs (Intel Xeon).", "r²SCAN+rVV10 potentials and edges of a bulk crystal in our DFT code (4 atoms): 6 s on 16 vCPUs (AMD EPYC).", "HSE06 band edges of a bulk crystal in our DFT code (4 atoms): 6 s on 16 vCPUs (AMD EPYC).", "r²SCAN+rVV10 relaxation of a slab in our DFT code, 5 runs (42 to 90 atoms): 20 to 199 s each on 16 vCPUs (AMD EPYC, Intel Xeon).", "r²SCAN+rVV10 single point of a slab in our DFT code, 5 runs (42 to 90 atoms): 53 to 265 s each on 16 vCPUs (AMD EPYC, Intel Xeon)."]}